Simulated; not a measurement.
{"material": "P6₃/mmc LiNbO₂(0001) on Pnma SrCaSn(001)", "family": "junctions of semiconductors and insulators", "design": {"substrate": "SrCaSn", "film": "LiNbO2", "fit": 1}, "method": "One abrupt interface between two stoichiometric slabs in vacuum, at 0 K, with the film strained to the substrate. The bulk runs that line the slabs up are on that build too, but HSE06's edges are from an earlier one, and keep the places that they have there against the middle of r²SCAN+rVV10's gap. Indices are on the axes of each space group's standard setting. Each crystal was relaxed beforehand in r²SCAN+rVV10 in VASP. The learned potential PET-MAD ranked its faces and endings, and with D3 chose the arrangement, and but for magnetic metals and some other magnets set the film's thinning and inner displacements and each slab's far face, which DFT holds as they are. On earlier builds of our DFT code (PAW, 480 eV, dipole correction), r²SCAN+rVV10 first relaxed up to 6 Å on each side of the interface, and the same atoms of each slab alone, for up to three pairs of endings. The values are those of the pair with the highest work of separation less the cost of its two cuts, which is the potential's less what the bare slabs gain in DFT. Band edges are those of the unstrained bulk crystals in HSE06, plus any spin–orbit shift, lined up by the atoms' potentials in each slab's middle, and followed to the interface along any field there. The spin–orbit shifts of SrCaSn and LiNbO₂ are from r²SCAN in VASP.", "check_against_measurements": {"summary": "The valence offsets were compared with published measurements on 103 pairs, whatever face was measured, and the conduction offsets on 40, many of them derived from measured gaps. They were 0.91 and 0.93 eV off (root mean square). Half of the valence offsets were within 0.38 eV, but 19 missed by over 1 eV, and the worst by 3.9 eV. Sorted afterwards, those with a face that is said to be made neutral by a partly filled plane, or with a warning of a field, did no better than predicting no change, and those with a gap of over 6 eV were about 1.2 eV off. The work and the dipole are unchecked. About a fifth of the library was added after this comparison: most of its magnets, ordered alloys and semimetals, every crystal of over 24 atoms, and those with Pr, Nd or a noble gas.", "properties": {"valence offset": {"bar": "missed, with a mean error in a change of 0.92 eV, against a bar of 0.35 and 1.76 for predicting no change", "least_change_taken_as_resolved": "0.95 eV"}, "conduction offset": {"bar": "missed, with a mean error in a change of 0.70 eV, against a bar of 0.35 and 1.42 for predicting no change", "least_change_taken_as_resolved": "0.95 eV"}}}, "warnings": ["Nothing tests how far the two crystals would react in time, or whether this interface could be grown. Other faces, endings or oxygen contents can give very different values."], "caution": "Some of these results are doubtful; see the notes after them.", "substrate": {"formula": "SrCaSn", "space_group": "Pnma", "lattice_lengths_A": [8.417, 5.141, 9.607], "face": "(001)", "cells_in_the_ending": 1, "outer_planes_before_relaxing": "Sr, Sn at 0.7 Å, Ca at 1.1 Å, Ca at 2.4 Å", "on_the_relaxed_bare_face": "each element's outermost atom lies at a depth of 0.0 Å for Sr, 0.7 Å for Sn and 0.9 Å for Ca", "hse06_gap_eV": 0.62, "r2scan_rvv10_gap_without_spin_orbit_coupling_eV": 0.57, "spin_orbit_coupling_included": true, "bare_ionisation_energy_eV": 2.74, "bare_electron_affinity_eV": 2.13}, "film": {"formula": "LiNbO2", "space_group": "P6_3/mmc", "lattice_lengths_A": [2.896, 2.896, 10.366], "face": "(0001)", "cells_in_the_ending": 2, "outer_planes_before_relaxing": "Li, O₂ at 1.3 Å, Nb₂ at 2.6 Å", "on_the_relaxed_bare_face": "each element's outermost atom lies at a depth of 0.0 Å for Li, 0.9 Å for O and 2.2 Å for Nb", "note": "The lattice lengths are the unstrained crystal's, and the bare levels the strained film's.", "hse06_gap_eV": 2.36, "r2scan_rvv10_gap_without_spin_orbit_coupling_eV": 1.85, "spin_orbit_coupling_included": true, "bare_ionisation_energy_eV": 1.78, "bare_electron_affinity_eV": -0.58}, "fit": "6 cells of LiNbO₂(0001) on 1 of SrCaSn(001), with [01-10] along [010], in 43.3 Å² and 126 atoms; the film is strained by +2.5% and −3.1% in the plane and +0.3% along its normal", "values": {"valence_offset_eV": -0.6, "conduction_offset_eV": 1.15, "work_of_separation_J_per_m2": 0.9, "shortest_distance_across_A": 2.55, "interface_dipole_eV": -1.56, "alignment": "straddling (type I), with the lower conduction edge in SrCaSn and the higher valence edge in SrCaSn"}, "standard_errors": {}, "definitions": {"valence_offset_eV": "The film's valence edge less the substrate's.", "conduction_offset_eV": "The film's conduction edge less the substrate's.", "work_of_separation_J_per_m2": "The energy to part the interface into two relaxed slabs, with the film still strained.", "shortest_distance_across_A": "The shortest distance between an atom of the substrate and one of the film.", "interface_dipole_eV": "How far joining raises the film's levels against the substrate's, from where a common vacuum level puts them."}, "search": ["the learned potential PET-MAD, with D3's dispersion, relaxed 32 placings, and has a work of separation of 1.00 J/m² for this one", "SrCaSn ends, before relaxing and in one cell of its face, in Sr, Sn at 0.7 Å, Ca at 1.1 Å, Ca at 2.4 Å", "LiNbO₂(0001) is made neutral by a partly filled outer plane, and ends, before relaxing and in 2 cells of its face, in Li, O₂ at 1.3 Å, Nb₂ at 2.6 Å"], "other_endings": [], "bonding": "shortest distance across 2.55 Å (O–Sr, the film's atom first); contacts within 1.17 times their covalent radii and 0.7 Å of both atoms' shortest: O–Sr 6.9 per nm² at 2.55–2.92 Å, Li–Sn 4.6 per nm² at 2.68–3.01 Å, Li–Sr 4.6 per nm² at 3.04–3.05 Å, Li–Ca 4.6 per nm² at 3.24–3.39 Å", "structure": {"cell_A": [[5.141, 0.0, 0.0], [0.0, 8.417, 0.0], [0.0, 0.0, 57.6]], "symbols": "Sr Sn Ca Ca Sn Sr Sr Sn Ca Ca Sn Sr Sr Sn Ca Ca Sn Sr Sr Sn Ca Ca Sn Sr Sr Sn Ca Ca Sn Sr Li O O Nb Nb O O Li Li O O Nb Nb O O Li Li O O Nb Nb O O Li Li O O Nb Nb O O Li Li O O Nb Nb O O Li Li O O Nb Nb O O Li Li O O Nb Nb O O Li Li O O Nb Nb O O Li Li O O Nb Nb O O Li Li O O Nb Nb O O Li Li O O Nb Nb O O Li Li O O Nb Nb O O Li", "substrate_atoms": 30, "positions_from_the_learned_potential_A": [[3.86, 3.98, 6.62], [1.29, 2.07, 7.35], [1.28, 7.35, 7.45], [3.86, 1.18, 8.91], [3.85, 6.39, 9.18], [1.29, 4.06, 10.0], [1.29, 8.27, 11.25], [3.86, 2.22, 11.98], [3.86, 5.46, 12.35], [1.29, 2.95, 13.72], [1.29, 6.2, 14.09], [3.86, 0.18, 14.79], [3.86, 4.39, 16.09], [1.29, 1.99, 16.79], [1.29, 7.16, 17.16], [3.86, 1.25, 18.52], [3.86, 6.43, 18.89], [1.29, 4.03, 19.59], [1.29, 8.24, 20.89], [3.86, 2.22, 21.59], [3.86, 5.46, 21.96], [1.29, 2.95, 23.32], [1.29, 6.2, 23.69], [3.86, 0.13, 24.39], [3.86, 4.37, 25.76], [1.29, 2.0, 26.37], [1.28, 7.16, 26.86], [3.86, 1.18, 27.97], [3.85, 6.36, 28.39], [1.3, 4.31, 29.69], [1.11, 1.18, 50.98], [1.99, 2.58, 50.15], [4.63, 1.18, 50.07], [2.91, 3.99, 48.83], [0.32, 2.58, 48.75], [2.05, 2.59, 47.48], [4.58, 1.18, 47.44], [1.22, 1.18, 46.2], [3.76, 2.58, 46.21], [2.95, 3.98, 44.93], [0.38, 2.58, 44.93], [2.08, 2.58, 43.61], [4.65, 1.18, 43.61], [2.95, 3.98, 42.28], [0.38, 2.58, 42.28], [1.21, 1.18, 41.01], [3.78, 2.58, 41.01], [2.05, 2.58, 39.74], [4.62, 1.18, 39.74], [2.91, 3.99, 38.41], [0.34, 2.58, 38.41], [2.05, 2.58, 37.08], [4.62, 1.18, 37.08], [1.23, 1.19, 35.81], [3.78, 2.58, 35.81], [2.96, 3.97, 34.54], [0.41, 2.59, 34.55], [2.09, 2.58, 33.19], [4.69, 1.18, 33.25], [2.98, 4.01, 31.84], [0.38, 2.61, 31.9], [3.87, 2.53, 31.01], [1.11, 3.99, 50.98], [1.99, 5.39, 50.15], [4.63, 3.99, 50.07], [2.91, 6.79, 48.83], [0.32, 5.39, 48.75], [2.05, 5.39, 47.48], [4.58, 3.99, 47.44], [1.22, 3.98, 46.2], [3.76, 5.39, 46.21], [2.95, 6.79, 44.93], [0.38, 5.39, 44.93], [2.08, 5.39, 43.61], [4.65, 3.98, 43.61], [2.95, 6.79, 42.28], [0.38, 5.39, 42.28], [1.21, 3.99, 41.01], [3.78, 5.39, 41.01], [2.05, 5.39, 39.74], [4.62, 3.99, 39.74], [2.91, 6.79, 38.41], [0.34, 5.39, 38.41], [2.05, 5.39, 37.08], [4.62, 3.99, 37.08], [1.24, 3.98, 35.81], [3.8, 5.39, 35.83], [2.95, 6.79, 34.57], [0.41, 5.37, 34.58], [2.09, 5.39, 33.23], [4.68, 3.98, 33.25], [3.0, 6.78, 31.97], [0.39, 5.38, 31.93], [3.88, 5.52, 30.95], [1.11, 6.79, 50.98], [1.99, 8.19, 50.15], [4.63, 6.79, 50.07], [2.91, 1.18, 48.83], [0.32, 8.19, 48.75], [2.05, 8.2, 47.48], [4.58, 6.79, 47.44], [1.22, 6.79, 46.2], [3.76, 8.19, 46.21], [2.95, 1.18, 44.93], [0.38, 8.19, 44.93], [2.08, 8.19, 43.61], [4.65, 6.79, 43.61], [2.95, 1.18, 42.28], [0.38, 8.19, 42.28], [1.21, 6.79, 41.01], [3.78, 8.19, 41.01], [2.05, 8.19, 39.74], [4.62, 6.79, 39.74], [2.91, 1.18, 38.41], [0.34, 8.19, 38.41], [2.05, 8.2, 37.08], [4.62, 6.79, 37.08], [1.24, 6.8, 35.82], [3.78, 8.2, 35.82], [2.95, 1.19, 34.54], [0.41, 8.2, 34.58], [2.09, 8.19, 33.22], [4.69, 6.79, 33.28], [3.01, 1.15, 31.89], [0.37, 8.18, 31.98], [3.89, 8.04, 30.84]], "relaxed_positions_A": [[3.86, 3.98, 6.62], [1.29, 2.07, 7.35], [1.28, 7.35, 7.45], [3.86, 1.18, 8.91], [3.85, 6.39, 9.18], [1.29, 4.06, 10.0], [1.29, 8.27, 11.25], [3.86, 2.22, 11.98], [3.86, 5.46, 12.35], [1.29, 2.95, 13.72], [1.29, 6.2, 14.09], [3.86, 0.18, 14.79], [3.86, 4.39, 16.09], [1.29, 1.99, 16.79], [1.29, 7.16, 17.16], [3.86, 1.25, 18.52], [3.86, 6.43, 18.89], [1.29, 4.03, 19.59], [1.29, 8.24, 20.89], [3.86, 2.22, 21.59], [3.86, 5.46, 21.96], [1.29, 2.95, 23.32], [1.29, 6.2, 23.69], [3.86, 0.12, 24.34], [3.86, 4.33, 25.75], [1.29, 1.98, 26.41], [1.29, 7.1, 26.81], [3.86, 1.09, 27.94], [3.87, 6.33, 28.39], [1.3, 4.43, 29.77], [1.09, 1.21, 51.01], [1.97, 2.61, 50.17], [4.62, 1.21, 50.1], [2.9, 4.02, 48.86], [0.3, 2.61, 48.78], [2.04, 2.61, 47.51], [4.56, 1.21, 47.47], [1.21, 1.21, 46.23], [3.75, 2.61, 46.24], [2.93, 4.01, 44.96], [0.36, 2.61, 44.96], [2.06, 2.61, 43.64], [4.64, 1.21, 43.64], [2.93, 4.01, 42.31], [0.36, 2.61, 42.31], [1.19, 1.21, 41.04], [3.77, 2.61, 41.04], [2.03, 2.61, 39.77], [4.6, 1.21, 39.77], [2.9, 4.01, 38.44], [0.33, 2.61, 38.44], [2.03, 2.61, 37.11], [4.6, 1.21, 37.11], [1.22, 1.21, 35.83], [3.77, 2.61, 35.83], [2.95, 4.01, 34.54], [0.41, 2.62, 34.55], [2.09, 2.61, 33.19], [4.68, 1.21, 33.24], [2.98, 4.04, 31.83], [0.37, 2.65, 31.88], [3.86, 2.59, 30.99], [1.09, 4.02, 51.01], [1.97, 5.42, 50.17], [4.62, 4.01, 50.1], [2.9, 6.82, 48.86], [0.3, 5.42, 48.78], [2.04, 5.42, 47.51], [4.56, 4.02, 47.47], [1.21, 4.01, 46.23], [3.75, 5.42, 46.24], [2.93, 6.82, 44.96], [0.36, 5.42, 44.96], [2.06, 5.42, 43.64], [4.64, 4.01, 43.64], [2.93, 6.82, 42.31], [0.36, 5.42, 42.31], [1.19, 4.01, 41.04], [3.77, 5.42, 41.04], [2.03, 5.42, 39.77], [4.6, 4.01, 39.77], [2.9, 6.82, 38.44], [0.33, 5.42, 38.44], [2.03, 5.42, 37.11], [4.6, 4.02, 37.11], [1.22, 4.01, 35.83], [3.78, 5.42, 35.85], [2.95, 6.83, 34.58], [0.41, 5.41, 34.58], [2.1, 5.43, 33.24], [4.68, 4.02, 33.25], [3.0, 6.82, 31.97], [0.38, 5.42, 31.93], [3.88, 5.56, 30.96], [1.09, 6.82, 51.01], [1.97, 8.22, 50.17], [4.62, 6.82, 50.1], [2.9, 1.21, 48.86], [0.3, 8.22, 48.78], [2.04, 8.23, 47.51], [4.56, 6.82, 47.47], [1.21, 6.82, 46.23], [3.75, 8.22, 46.24], [2.93, 1.21, 44.96], [0.36, 8.22, 44.96], [2.06, 8.22, 43.64], [4.64, 6.82, 43.64], [2.93, 1.21, 42.31], [0.36, 8.22, 42.31], [1.19, 6.82, 41.04], [3.77, 8.22, 41.04], [2.03, 8.22, 39.77], [4.6, 6.82, 39.77], [2.9, 1.21, 38.44], [0.33, 8.22, 38.44], [2.03, 8.22, 37.11], [4.6, 6.82, 37.11], [1.23, 6.83, 35.84], [3.77, 8.23, 35.84], [2.95, 1.22, 34.54], [0.41, 8.24, 34.58], [2.09, 8.23, 33.22], [4.69, 6.83, 33.29], [3.02, 1.19, 31.88], [0.35, 8.22, 31.98], [3.88, 8.07, 30.85]], "largest_force_eV_per_A": 0.023}, "notes_on_the_results": {"warnings": ["Alone, the slab of LiNbO₂ has states deep in its gap, as a face that isn't fully reconstructed does. Its bare levels, the dipole and the work may therefore be far from a real surface's, and so may the line-up where the crystals hardly bond."]}, "run_times": ["structure search with the learned potential PET-MAD and D3 (126 atoms): 288 s on 16 vCPUs (AMD EPYC).", "r²SCAN+rVV10 potentials and edges of a bulk crystal in our DFT code, 2 runs (8 to 12 atoms): 8 to 11 s each on 16 vCPUs (AMD EPYC).", "HSE06 band edges of a bulk crystal in our DFT code, 2 runs (8 to 12 atoms): 5 to 14 s each on 16 vCPUs (AMD EPYC).", "r²SCAN+rVV10 relaxation of a slab in our DFT code (126 atoms): 1,033 s on 16 vCPUs (Intel Xeon).", "r²SCAN+rVV10 single point of a slab in our DFT code, 2 runs (96 to 126 atoms): 196 to 795 s each on 16 vCPUs (Intel Xeon).", "r²SCAN+rVV10 relaxation of a slab in our DFT code (30 atoms): 35 s on 16 vCPUs (AMD EPYC).", "r²SCAN+rVV10 single point of a slab in our DFT code (30 atoms): 23 s on 16 vCPUs (AMD EPYC).", "r²SCAN+rVV10 relaxation of a slab in our DFT code (96 atoms): 235 s on 16 vCPUs (Intel Xeon).", "r²SCAN+rVV10 single point of a slab in our DFT code, 2 runs (126 atoms): 186 to 524 s each on 16 vCPUs (AMD EPYC, Intel Xeon).", "r²SCAN+rVV10 single point of a slab in our DFT code, 2 runs (30 to 96 atoms): 141 to 190 s each on 8 vCPUs (Intel Xeon).", "potentials and band edges of a bulk crystal in our DFT code, in r²SCAN+rVV10, 2 runs (8 to 12 atoms): 5 to 7 s each on 16 vCPUs (Intel Xeon).", "r²SCAN+rVV10 relaxation of a slab in our DFT code (126 atoms): 183 s on 16 vCPUs (AMD EPYC).", "HSE06 band edges of SrCaSn, at listed points and over the zone, in our DFT code (12 atoms): 16 s on 16 vCPUs (AMD EPYC).", "HSE06 band edges of LiNbO₂, at listed points and over the zone, in our DFT code (8 atoms): 10 s on 16 vCPUs (Intel Xeon)."]}